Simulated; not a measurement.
{"formula": "Li5BrO6", "space_group": "C2/m", "property": "Bader charges", "method": {"name": "r²SCAN, with Bader's analysis of the density", "program": "our DFT code", "known_error": "In our tests on over 100 crystals, our DFT code's and VASP's mean charges of an element differed by 0.01 e in the median, and by about 0.3 e at most, in perchlorates, where our DFT code's match a calculation with all the electrons."}, "notes": ["A Bader charge is not an oxidation state: in a salt it's usually smaller, and in an alloy it also counts how the atoms share the space.", "Our own script averages the atoms' charges, and gives any maximum of the density on a bond between two like atoms of a non-metal or metalloid to those atoms.", "The remaining notes are on the crystal's structure and ground state.", "The gap in r²SCAN is typically 20 to 30% too narrow, by our tests."], "values": {"mean_charges_e": {"Li": 0.9, "Br": 2.58, "O": -1.18}, "mean_basin_volumes_Å3": {"Li": 2.9, "Br": 7.0, "O": 13.3}}, "structure": {"cell": {"a": 5.034, "b": 8.633, "c": 4.971, "beta": 110.81}, "sites": [["Li", "2a", 0, 0, 0], ["Li", "4g", 0, 0.3396, 0], ["Li", "4h", 0, 0.1671, 0.5], ["Br", "2d", 0, 0.5, 0.5], ["O", "4i", 0.2816, 0, 0.7133], ["O", "8j", 0.2209, 0.3534, 0.7302]], "relaxed_in": "r²SCAN", "starting_structure": "a guess, made by putting other elements into another crystal's structure, and relaxing or resizing it with learned potentials"}, "ground_state": {"method": "r²SCAN", "program": "our DFT code", "energy_above_hull_meV_per_atom": 0, "magnetic_order": "none"}, "run_times": {"this_property": ["Our DFT code, r²SCAN single point with Bader charges (12 atoms, 448 k-points): 26 s on 4 vCPUs (Intel Xeon)."]}}